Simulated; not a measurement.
{"material": "Ia-3 Dy₂O₃(110) on Ia-3 Y₂O₃(110)", "family": "junctions of semiconductors and insulators", "design": {"substrate": "Y2O3", "film": "Dy2O3", "fit": 1}, "method": "One abrupt interface between two stoichiometric slabs in vacuum, at 0 K, with the film strained to the substrate. Indices are on the axes of each space group's standard setting. Each crystal was relaxed beforehand in r²SCAN+rVV10 in VASP. The learned potential PET-MAD ranked its faces and endings, and with D3 chose the arrangement, and but for magnetic metals and some other magnets set the film's thinning and inner displacements and each slab's far face, which DFT holds as they are. r²SCAN+rVV10 in our DFT code (PAW, 480 eV, dipole correction) relaxed up to 6 Å on each side of the interface, and the same atoms of each slab alone, for up to three pairs of endings. The values are those of the pair with the highest work of separation less the cost of its two cuts, which is the potential's less what the bare slabs gain in DFT. Band edges are those of the unstrained bulk crystals in HSE06, plus any spin–orbit shift from r²SCAN in VASP, lined up by the atoms' potentials in each slab's middle, and followed to the interface along any field there.", "check_against_measurements": {"summary": "The valence offsets were compared with published measurements on 103 pairs, whatever face was measured, and the conduction offsets on 40, many of them derived from measured gaps. They were 0.91 and 0.93 eV off (root mean square). Half of the valence offsets were within 0.38 eV, but 19 missed by over 1 eV, and the worst by 3.9 eV. Sorted afterwards, those with a face that is said to be made neutral by a partly filled plane, or with a warning of a field, did no better than predicting no change, and those with a gap of over 6 eV were about 1.2 eV off. The work and the dipole are unchecked. About a fifth of the library was added after this comparison: most of its magnets, ordered alloys and semimetals, every crystal of over 24 atoms, and those with Pr, Nd or a noble gas.", "properties": {"valence offset": {"bar": "missed, with a mean error in a change of 0.92 eV, against a bar of 0.35 and 1.76 for predicting no change", "least_change_taken_as_resolved": "0.95 eV"}, "conduction offset": {"bar": "missed, with a mean error in a change of 0.70 eV, against a bar of 0.35 and 1.42 for predicting no change", "least_change_taken_as_resolved": "0.95 eV"}}}, "known_limit": "Where our DFT code holds a lanthanide's 4f shell in the core, it uses pslibrary's PAW files with an added f projector. That projector was set by agreement with VASP, so a repeat in VASP isn't wholly independent.", "warnings": ["The 4f electrons of Dy are held in the core, as for a trivalent atom, by pslibrary's PAW files with an added f projector that was set by agreement with VASP.", "Only those faces of Y₂O₃ that have small cells were tried, so it may have one of lower energy.", "Only those faces of Dy₂O₃ that have small cells were tried, so it may have one of lower energy.", "Nothing tests how far the two crystals would react in time, or whether this interface could be grown. Other faces, endings or oxygen contents can give very different values."], "substrate": {"formula": "Y2O3", "space_group": "Ia-3", "lattice_lengths_A": [10.585, 10.585, 10.585], "face": "(110)", "cells_in_the_ending": 1, "outer_planes_before_relaxing": "YO₃, Y₃O₂ at 0.4 Å, O at 0.6 Å, Y₃O₃ at 2.1 Å", "on_the_relaxed_bare_face": "each element's outermost atom lies at a depth of 0.0 Å for O and 0.2 Å for Y", "hse06_gap_eV": 5.68, "r2scan_rvv10_gap_without_spin_orbit_coupling_eV": 4.61, "spin_orbit_coupling_included": true, "bare_ionisation_energy_eV": 6.1, "bare_electron_affinity_eV": 0.42}, "film": {"formula": "Dy2O3", "space_group": "Ia-3", "lattice_lengths_A": [10.57, 10.57, 10.57], "face": "(110)", "cells_in_the_ending": 1, "outer_planes_before_relaxing": "Dy₃O₃, DyO₃ at 0.4 Å, DyO₃ at 1.9 Å, Dy₃O₂ at 2.2 Å", "on_the_relaxed_bare_face": "each element's outermost atom lies at a depth of 0.0 Å for O and 0.1 Å for Dy", "note": "The lattice lengths are the unstrained crystal's, and the bare levels the strained film's.", "hse06_gap_eV": 5.49, "r2scan_rvv10_gap_without_spin_orbit_coupling_eV": 4.43, "spin_orbit_coupling_included": true, "bare_ionisation_energy_eV": 5.86, "bare_electron_affinity_eV": 0.37}, "fit": "1 cell of Dy₂O₃(110) on 1 of Y₂O₃(110), with [1-1-1] along [1-1-1], in 79.2 Å² and 200 atoms; the film is strained by +0.1% and +0.1% in the plane and +0.0% along its normal", "values": {"valence_offset_eV": 0.13, "conduction_offset_eV": -0.06, "work_of_separation_J_per_m2": 3.09, "shortest_distance_across_A": 2.24, "interface_dipole_eV": -0.1, "alignment": "between types I and II, as the two conduction edges are nearly level"}, "standard_errors": {"valence_offset_eV": 0.01, "conduction_offset_eV": 0.01, "interface_dipole_eV": 0.18}, "definitions": {"valence_offset_eV": "The film's valence edge less the substrate's.", "conduction_offset_eV": "The film's conduction edge less the substrate's.", "work_of_separation_J_per_m2": "The energy to part the interface into two relaxed slabs, with the film still strained.", "shortest_distance_across_A": "The shortest distance between an atom of the substrate and one of the film.", "interface_dipole_eV": "How far joining raises the film's levels against the substrate's, from where a common vacuum level puts them.", "standard_errors": "Rough allowances for tied endings, a field in a slab, charge in r²SCAN's bands or a semimetal's gap on the k-mesh. They aren't statistical, and leave out the method's own error."}, "search": ["the learned potential PET-MAD, with D3's dispersion, relaxed 128 placings of 4 pairs of endings, and has a work of separation of 3.12 J/m² for this one", "Y₂O₃ ends, before relaxing and in one cell of its face, in YO₃, Y₃O₂ at 0.4 Å, O at 0.6 Å, Y₃O₃ at 2.1 Å", "Dy₂O₃ ends, before relaxing and in one cell of its face, in Dy₃O₃, DyO₃ at 0.4 Å, DyO₃ at 1.9 Å, Dy₃O₂ at 2.2 Å", "the potential has no spin, and was given Y in place of Dy"], "other_endings": ["in the same DFT with Y₂O₃ ending in Y₃O₃, YO₃ at 0.4 Å, YO₃ at 1.9 Å, Y₃O₂ at 2.2 Å and Dy₂O₃ ending in DyO₃, Dy₃O₂ at 0.4 Å, O at 0.6 Å, Dy₃O₃ at 2.1 Å, which ranks 0.01 J/m² behind: valence offset +0.11 eV, conduction offset −0.08 eV, dipole +0.25 eV and work of separation 3.08 J/m², with a bare ionisation energy of 5.93 eV for Y₂O₃, a bare ionisation energy of 6.07 eV for Dy₂O₃ and O–Y nearest across (its joined cell's furthest atom, of Dy, moved 0.01 Å)", "in the same DFT with Dy₂O₃ ending in DyO₃, Dy₃O₂ at 0.4 Å, O at 0.6 Å, Dy₃O₃ at 2.1 Å, which ranks 0.29 J/m² behind: valence offset +0.08 eV, conduction offset −0.11 eV, dipole +0.05 eV and work of separation 2.80 J/m², with a bare ionisation energy of 6.07 eV for Dy₂O₃ and Dy–O nearest across (its joined cell's furthest atom, of O, moved 0.29 Å)", "another pair of endings ties with the first, in this ranking or in the potential's alone, so its values could have come first"], "bonding": "shortest distance across 2.24 Å (Dy–O, the film's atom first); contacts within 1.17 times their covalent radii and 0.7 Å of both atoms' shortest: Dy–O 7.6 per nm² at 2.24–2.33 Å, O–Y 7.6 per nm² at 2.24–2.33 Å", "structure": {"cell_A": [[9.167, 0.0, 0.0], [-3.056, 8.643, 0.0], [0.0, 0.0, 50.4]], "symbols": "Y O O O Y Y O O O Y O Y O O Y Y O O Y O Y O O O Y Y O O O Y O Y O O Y Y O O Y O Y O O O Y Y O O O Y O Y O O Y Y O O Y O Y O O O Y Y O O O Y O Y O O Y Y O O Y O Y O O O Y Y O O O Y O Y O O Y Y O O Y O O Dy O O Dy Dy O O Dy O Dy O O O Dy Dy O O O Dy O Dy O O Dy Dy O O Dy O Dy O O O Dy Dy O O O Dy O Dy O O Dy Dy O O Dy O Dy O O O Dy Dy O O O Dy O Dy O O Dy Dy O O Dy O Dy O O O Dy Dy O O O Dy O Dy O O Dy Dy O O Dy O Dy O O O Dy Dy O O O Dy", "substrate_atoms": 100, "positions_from_the_learned_potential_A": [[1.74, 5.12, 7.29], [5.42, 8.01, 7.26], [5.15, 0.82, 7.25], [3.93, 5.14, 7.33], [4.38, 2.93, 7.49], [-1.75, 7.26, 7.51], [6.49, 3.27, 7.64], [2.05, 3.07, 7.58], [-0.43, 5.52, 7.45], [7.31, 1.18, 7.67], [-0.76, 8.55, 8.87], [4.39, 6.61, 8.87], [2.04, 6.4, 9.0], [-0.49, 2.27, 9.16], [-1.5, 4.28, 9.12], [1.5, 8.62, 9.19], [6.6, 6.33, 9.28], [4.02, 2.17, 9.52], [1.69, 2.01, 9.47], [6.79, 0.09, 9.52], [-1.33, 7.4, 10.89], [6.59, 3.25, 10.93], [4.07, 5.61, 10.91], [-0.47, 5.26, 11.02], [1.73, 5.68, 11.12], [7.82, 1.37, 11.1], [2.05, 3.47, 11.18], [0.84, 7.84, 11.26], [0.85, 0.79, 11.27], [4.4, 3.39, 11.34], [3.92, 8.64, 12.65], [7.44, 4.46, 12.72], [-2.33, 6.71, 12.73], [3.78, 1.84, 12.89], [4.58, 6.48, 12.97], [1.53, 2.16, 12.97], [-0.73, 2.48, 13.05], [2.33, 6.25, 13.2], [1.73, 8.5, 13.21], [5.25, 4.33, 13.29], [7.84, 0.94, 14.59], [2.19, 3.52, 14.67], [-0.86, 5.12, 14.68], [0.99, 0.85, 14.76], [-1.73, 7.28, 14.84], [4.38, 2.96, 14.84], [0.47, 7.7, 14.92], [5.12, 7.38, 14.99], [5.64, 1.08, 15.0], [1.33, 5.54, 15.08], [5.38, 4.23, 16.39], [1.33, 2.3, 16.47], [8.17, 2.12, 16.47], [2.58, 6.62, 16.63], [4.58, 0.0, 16.71], [-1.53, 4.32, 16.71], [3.53, 2.02, 16.79], [-2.06, 6.52, 16.95], [4.78, 6.34, 16.95], [0.73, 4.41, 17.03], [4.78, 3.1, 18.34], [0.47, 7.56, 18.42], [0.99, 1.27, 18.43], [5.64, 0.94, 18.5], [7.84, 1.36, 18.58], [1.73, 5.68, 18.58], [5.12, 7.79, 18.66], [6.97, 3.52, 18.74], [3.92, 5.13, 18.74], [-1.73, 7.7, 18.82], [0.86, 4.32, 20.14], [4.39, 0.14, 20.21], [3.78, 2.4, 20.22], [6.84, 6.16, 20.37], [1.53, 2.16, 20.45], [4.58, 6.48, 20.46], [2.33, 6.8, 20.54], [8.44, 1.93, 20.69], [-1.33, 4.18, 20.69], [2.2, 0.01, 20.77], [1.72, 5.26, 22.09], [5.25, 7.83, 22.16], [5.25, 0.8, 22.17], [4.05, 5.18, 22.25], [4.39, 2.97, 22.33], [-1.72, 7.29, 22.33], [6.59, 3.39, 22.41], [2.06, 3.06, 22.48], [-0.48, 5.41, 22.49], [7.44, 1.22, 22.57], [-0.73, 8.56, 23.88], [4.39, 6.62, 23.96], [2.06, 6.44, 23.97], [-0.48, 2.3, 24.11], [-1.53, 4.32, 24.2], [4.58, 0.0, 24.2], [6.59, 6.34, 24.28], [4.05, 2.21, 24.43], [1.72, 2.02, 24.44], [6.84, 0.09, 24.52], [5.25, 4.38, 43.15], [1.8, 8.43, 42.97], [2.28, 6.31, 43.09], [-0.54, 2.72, 42.94], [4.56, 6.42, 42.79], [1.5, 2.12, 42.76], [3.66, 1.66, 42.89], [6.77, 6.68, 42.58], [7.34, 4.47, 42.61], [3.84, 8.62, 42.55], [4.38, 3.3, 41.44], [0.85, 0.81, 41.21], [0.86, 7.83, 41.15], [2.06, 3.42, 41.17], [1.7, 5.65, 41.06], [7.82, 1.38, 41.13], [-0.5, 5.26, 40.91], [4.02, 5.54, 40.87], [6.57, 3.24, 40.91], [-1.37, 7.39, 40.81], [6.84, 0.1, 39.5], [1.73, 2.01, 39.38], [4.05, 2.21, 39.42], [6.57, 6.34, 39.23], [7.62, 4.32, 39.16], [4.58, 0.0, 39.15], [-0.48, 2.31, 39.1], [2.05, 6.44, 38.93], [4.37, 6.62, 38.93], [-0.75, 8.57, 38.84], [7.44, 1.22, 37.54], [-0.48, 5.41, 37.46], [2.06, 3.06, 37.45], [6.58, 3.39, 37.37], [4.38, 2.97, 37.3], [-1.73, 7.29, 37.29], [4.05, 5.18, 37.22], [5.25, 0.81, 37.14], [5.25, 7.84, 37.13], [1.72, 5.27, 37.06], [2.19, 0.01, 35.75], [-1.34, 4.19, 35.67], [8.43, 1.93, 35.66], [2.32, 6.8, 35.52], [1.52, 2.16, 35.43], [4.57, 6.49, 35.43], [6.83, 6.17, 35.34], [3.78, 2.4, 35.2], [4.38, 0.14, 35.19], [0.85, 4.32, 35.11], [-1.73, 7.7, 33.8], [3.9, 5.13, 33.72], [6.96, 3.52, 33.72], [5.11, 7.79, 33.64], [7.83, 1.36, 33.56], [1.72, 5.68, 33.56], [5.63, 0.94, 33.48], [0.99, 1.26, 33.4], [0.47, 7.56, 33.4], [4.77, 3.11, 33.32], [0.72, 4.41, 32.01], [4.77, 6.34, 31.93], [-2.06, 6.53, 31.92], [3.53, 2.02, 31.78], [4.58, 0.0, 31.69], [7.63, 4.32, 31.69], [2.57, 6.63, 31.61], [8.16, 2.12, 31.46], [1.33, 2.3, 31.45], [5.38, 4.24, 31.37], [1.33, 5.54, 30.06], [5.63, 1.09, 29.98], [5.11, 7.38, 29.97], [0.47, 7.71, 29.9], [-1.73, 7.29, 29.82], [4.38, 2.97, 29.82], [0.99, 0.86, 29.74], [-0.86, 5.13, 29.66], [2.19, 3.52, 29.65], [7.83, 0.94, 29.58], [5.25, 4.33, 28.27], [1.72, 8.51, 28.19], [2.32, 6.25, 28.18], [-0.73, 2.48, 28.03], [4.58, 6.48, 27.95], [1.53, 2.16, 27.95], [3.78, 1.84, 27.86], [-2.33, 6.72, 27.71], [7.44, 4.46, 27.7], [3.91, 8.64, 27.63], [4.39, 3.38, 26.31], [0.86, 0.81, 26.24], [0.86, 7.84, 26.23], [2.06, 3.47, 26.15], [1.72, 5.68, 26.07], [7.83, 1.36, 26.07], [-0.48, 5.26, 26.0], [4.05, 5.59, 25.92], [6.59, 3.24, 25.91], [-1.33, 7.43, 25.83]], "relaxed_positions_A": [[1.74, 5.12, 7.29], [5.42, 8.01, 7.26], [5.15, 0.82, 7.25], [3.93, 5.14, 7.33], [4.38, 2.93, 7.49], [-1.75, 7.26, 7.51], [6.49, 3.27, 7.64], [2.05, 3.07, 7.58], [-0.43, 5.52, 7.45], [7.31, 1.18, 7.67], [-0.76, 8.55, 8.87], [4.39, 6.61, 8.87], [2.04, 6.4, 9.0], [-0.49, 2.27, 9.16], [-1.5, 4.28, 9.12], [1.5, 8.62, 9.19], [6.6, 6.33, 9.28], [4.02, 2.17, 9.52], [1.69, 2.01, 9.47], [6.79, 0.09, 9.52], [-1.33, 7.4, 10.89], [6.59, 3.25, 10.93], [4.07, 5.61, 10.91], [-0.47, 5.26, 11.02], [1.73, 5.68, 11.12], [7.82, 1.37, 11.1], [2.05, 3.47, 11.18], [0.84, 7.84, 11.26], [0.85, 0.79, 11.27], [4.4, 3.39, 11.34], [3.92, 8.64, 12.65], [7.44, 4.46, 12.72], [-2.33, 6.71, 12.73], [3.78, 1.84, 12.89], [4.58, 6.48, 12.97], [1.53, 2.16, 12.97], [-0.73, 2.48, 13.05], [2.33, 6.25, 13.2], [1.73, 8.5, 13.21], [5.25, 4.33, 13.29], [7.84, 0.94, 14.59], [2.19, 3.52, 14.67], [-0.86, 5.12, 14.68], [0.99, 0.85, 14.76], [-1.73, 7.28, 14.84], [4.38, 2.96, 14.84], [0.47, 7.7, 14.92], [5.12, 7.38, 14.99], [5.64, 1.08, 15.0], [1.33, 5.54, 15.08], [5.38, 4.23, 16.39], [1.33, 2.3, 16.47], [8.17, 2.12, 16.47], [2.58, 6.62, 16.63], [4.58, 0.0, 16.71], [-1.53, 4.32, 16.71], [3.53, 2.02, 16.79], [-2.06, 6.52, 16.95], [4.78, 6.34, 16.95], [0.73, 4.41, 17.03], [4.78, 3.1, 18.34], [0.47, 7.56, 18.42], [0.99, 1.27, 18.43], [5.64, 0.94, 18.5], [7.84, 1.36, 18.58], [1.73, 5.68, 18.58], [5.12, 7.79, 18.66], [6.97, 3.52, 18.74], [3.92, 5.13, 18.74], [-1.73, 7.7, 18.82], [0.86, 4.32, 20.13], [4.39, 0.14, 20.21], [3.78, 2.39, 20.22], [6.84, 6.16, 20.37], [1.53, 2.16, 20.45], [4.58, 6.48, 20.45], [2.33, 6.8, 20.54], [8.44, 1.93, 20.69], [-1.33, 4.18, 20.7], [2.2, 0.01, 20.77], [1.73, 5.26, 22.08], [5.25, 7.84, 22.16], [5.25, 0.8, 22.17], [4.05, 5.18, 22.25], [4.38, 2.96, 22.33], [-1.73, 7.28, 22.33], [6.58, 3.39, 22.41], [2.06, 3.06, 22.48], [-0.47, 5.4, 22.49], [7.44, 1.22, 22.57], [-0.73, 8.56, 23.88], [4.39, 6.62, 23.96], [2.06, 6.44, 23.97], [-0.48, 2.3, 24.11], [-1.53, 4.32, 24.2], [4.58, 0.0, 24.2], [6.59, 6.34, 24.28], [4.05, 2.21, 24.43], [1.72, 2.02, 24.44], [6.84, 0.09, 24.52], [5.25, 4.38, 43.13], [1.8, 8.43, 42.94], [2.28, 6.31, 43.06], [-0.54, 2.72, 42.91], [4.57, 6.42, 42.76], [1.5, 2.12, 42.73], [3.66, 1.66, 42.86], [6.77, 6.68, 42.56], [7.35, 4.47, 42.58], [3.85, 8.62, 42.52], [4.38, 3.3, 41.42], [0.86, 0.81, 41.18], [0.86, 7.83, 41.12], [2.07, 3.42, 41.14], [1.7, 5.65, 41.03], [7.83, 1.38, 41.11], [-0.49, 5.26, 40.88], [4.02, 5.54, 40.84], [6.57, 3.24, 40.88], [-1.37, 7.39, 40.78], [6.84, 0.1, 39.47], [1.73, 2.01, 39.35], [4.05, 2.21, 39.4], [6.57, 6.34, 39.21], [7.63, 4.32, 39.13], [4.59, 0.0, 39.12], [-0.48, 2.3, 39.07], [2.06, 6.44, 38.9], [4.38, 6.62, 38.9], [-0.74, 8.57, 38.81], [7.44, 1.22, 37.51], [-0.48, 5.41, 37.43], [2.06, 3.06, 37.42], [6.58, 3.39, 37.35], [4.38, 2.97, 37.27], [-1.73, 7.29, 37.27], [4.05, 5.18, 37.19], [5.25, 0.81, 37.11], [5.25, 7.84, 37.1], [1.72, 5.26, 37.03], [2.19, 0.01, 35.72], [-1.33, 4.19, 35.64], [8.44, 1.93, 35.63], [2.32, 6.8, 35.49], [1.53, 2.16, 35.4], [4.58, 6.49, 35.4], [6.83, 6.17, 35.31], [3.78, 2.4, 35.17], [4.38, 0.14, 35.16], [0.86, 4.31, 35.08], [-1.73, 7.7, 33.77], [3.91, 5.13, 33.7], [6.96, 3.52, 33.69], [5.11, 7.79, 33.61], [7.83, 1.36, 33.53], [1.72, 5.68, 33.53], [5.63, 0.94, 33.46], [0.99, 1.26, 33.38], [0.47, 7.56, 33.37], [4.78, 3.11, 33.29], [0.72, 4.41, 31.98], [4.77, 6.34, 31.9], [-2.06, 6.53, 31.9], [3.53, 2.02, 31.75], [4.58, 0.0, 31.67], [7.64, 4.32, 31.66], [2.58, 6.63, 31.58], [8.17, 2.12, 31.43], [1.33, 2.3, 31.43], [5.38, 4.24, 31.35], [1.32, 5.54, 30.04], [5.63, 1.09, 29.96], [5.11, 7.39, 29.95], [0.47, 7.71, 29.88], [-1.73, 7.29, 29.8], [4.38, 2.96, 29.8], [1.0, 0.86, 29.73], [-0.86, 5.13, 29.64], [2.2, 3.52, 29.64], [7.83, 0.94, 29.56], [5.25, 4.33, 28.25], [1.72, 8.51, 28.18], [2.33, 6.25, 28.16], [-0.73, 2.48, 28.02], [4.58, 6.48, 27.93], [1.53, 2.16, 27.94], [3.78, 1.85, 27.85], [-2.33, 6.72, 27.7], [7.44, 4.46, 27.69], [3.91, 8.64, 27.62], [4.38, 3.38, 26.31], [0.85, 0.81, 26.23], [0.85, 7.84, 26.22], [2.06, 3.47, 26.15], [1.72, 5.68, 26.07], [7.84, 1.36, 26.07], [-0.48, 5.26, 25.99], [4.05, 5.58, 25.91], [6.59, 3.24, 25.9], [-1.33, 7.42, 25.83]], "largest_force_eV_per_A": 0.01}, "run_times": ["structure search with the learned potential PET-MAD and D3 (200 atoms): 799 s on 16 vCPUs (AMD EPYC).", "r²SCAN+rVV10 potentials and edges of a bulk crystal in our DFT code, 2 runs (40 atoms): 9 s each on 16 vCPUs (AMD EPYC).", "HSE06 band edges of a bulk crystal in our DFT code (40 atoms): 12 s on 60 vCPUs (AMD EPYC).", "HSE06 band edges of a bulk crystal in our DFT code (40 atoms): 116 s on 60 vCPUs (AMD EPYC).", "r²SCAN+rVV10 relaxation of a slab in our DFT code, 7 runs (100 to 200 atoms): 60 to 261 s each on 16 vCPUs (AMD EPYC).", "r²SCAN+rVV10 single point of a slab in our DFT code, 3 runs (200 atoms): 179 to 325 s each on 60 vCPUs (AMD EPYC, Intel Xeon).", "r²SCAN+rVV10 single point of a slab in our DFT code, 4 runs (100 atoms): 79 to 113 s each on 16 vCPUs (AMD EPYC)."]}